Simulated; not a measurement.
{"material": "amorphous Ge₂₉Ga₁₄Te₅₇", "family": "chalcogenide glasses", "design": {"Ge": 29, "As": 0, "Sb": 0, "Si": 0, "Ga": 14, "chalcogens": {"Te": 100}}, "nominal_atomic_percent": {"Ge": 29, "Ga": 14, "Te": 57.0}, "method": "One small cell of this glass, which a learned potential quenched from the melt. r²SCAN-D3 in the DFT code relaxed the atoms without spin, in a cell whose volume the potential had set, and HSE06 was run on the result. A gap lies between a cell's highest filled and lowest empty levels at Γ. The gap without tail states leaves about four orbitals per hundred atoms out of each band. The formation energy is from the elements' crystals, with no correction. The quench is many orders of magnitude faster than any real melt's, and the glass has no hydrogen or pores, so a deposited film may be denser or lighter. This composition may crystallise or unmix when it is really melted. In tests r²SCAN-D3 lowered the potential's resting cells by 20 to 75 meV/atom, so the potential's structures are approximate.", "check_against_measurements": "None of these values has been checked against measurements.", "atoms_in_the_cell": {"Ga": 12, "Ge": 23, "Te": 46}, "shows_crystalline_order": false, "formation_energy_ev_per_atom": -0.052, "r2scan_gap_ev": 0.298, "r2scan_gap_without_tail_states_ev": 0.973, "hse06_gap_ev": 0.528, "hse06_gap_without_tail_states_ev": 1.303, "relaxation": {"converged": true, "steps": 14, "energy_change_ev": -1.415, "largest_force_left_ev_per_angstrom": 0.036}, "structure_from_the_learned_potential": {"cubic_cell_side_angstrom": 13.801, "positions_angstrom": {"Ga": [[5.376, 6.682, 4.058], [3.789, 3.208, 10.071], [0.124, 4.402, 9.363], [2.166, 8.909, 5.359], [8.776, 12.911, 1.063], [2.647, 3.29, 3.499], [10.15, 9.467, 0.457], [10.373, 5.419, 3.184], [8.069, 2.877, 0.574], [13.316, 11.543, 10.749], [13.731, 5.686, 5.498], [5.95, 3.01, 6.402]], "Ge": [[2.332, 0.8, 0.89], [7.789, 8.937, 2.543], [4.47, 1.704, 13.686], [0.467, 10.605, 1.284], [3.13, 4.972, 11.658], [2.761, 9.948, 11.107], [1.983, 12.293, 0.156], [9.925, 12.402, 3.31], [7.668, 0.805, 8.134], [6.559, 9.908, 9.689], [3.423, 13.14, 8.632], [4.499, 10.36, 2.43], [4.261, 4.173, 13.749], [9.724, 5.034, 8.067], [10.64, 4.18, 11.491], [6.717, 11.312, 6.526], [0.825, 10.154, 7.151], [9.863, 11.739, 8.898], [2.76, 4.265, 6.865], [12.604, 1.866, 2.762], [8.922, 7.553, 10.934], [10.425, 9.439, 8.1], [13.274, 8.073, 12.372]], "Te": [[6.026, 8.379, 11.832], [7.885, 10.662, 13.753], [8.563, 2.887, 6.501], [4.835, 7.857, 1.781], [1.695, 8.569, 0.012], [0.101, 2.094, 0.468], [5.191, 4.007, 4.063], [8.04, 6.764, 4.192], [0.836, 7.368, 3.752], [4.491, 11.581, 0.118], [7.718, 12.177, 10.386], [10.453, 9.749, 3.056], [3.022, 0.736, 3.362], [9.956, 2.904, 2.575], [0.498, 5.092, 11.845], [3.853, 7.232, 10.467], [4.145, 10.491, 8.657], [1.704, 12.84, 11.391], [5.186, 4.637, 8.306], [11.887, 13.229, 9.44], [12.151, 10.005, 6.197], [6.678, 5.065, 0.317], [0.326, 3.15, 4.846], [2.365, 4.959, 1.547], [5.1, 1.277, 11.168], [0.42, 9.261, 9.789], [11.573, 3.278, 9.001], [8.179, 4.984, 10.438], [12.515, 13.05, 3.232], [9.057, 1.98, 12.025], [6.648, 0.838, 1.379], [2.362, 11.037, 3.751], [11.186, 6.078, 5.614], [10.582, 13.775, 13.157], [1.74, 2.363, 8.657], [11.27, 7.335, 9.425], [9.073, 12.755, 6.53], [9.981, 6.973, 13.474], [1.305, 12.726, 7.035], [1.096, 6.311, 7.809], [7.859, 8.774, 7.53], [4.471, 7.973, 6.095], [12.201, 10.715, 13.092], [12.149, 6.416, 1.52], [6.651, 11.152, 3.771], [5.312, 0.412, 6.692]]}}, "structure_relaxed_by_dft": {"cubic_cell_side_angstrom": 13.801, "positions_angstrom": {"Ga": [[5.435, 6.607, 4.117], [3.877, 3.029, 10.04], [0.153, 4.284, 9.282], [2.266, 8.829, 5.395], [8.607, 13.099, 1.018], [2.628, 3.329, 3.469], [9.921, 9.81, 0.311], [10.239, 5.681, 3.276], [8.028, 3.071, 0.432], [13.292, 11.563, 10.769], [13.692, 5.676, 5.258], [6.125, 2.889, 6.209]], "Ge": [[2.255, 0.752, 1.026], [7.742, 8.925, 2.437], [4.404, 1.692, 13.737], [0.318, 10.491, 1.514], [3.262, 4.828, 11.592], [2.74, 9.956, 11.339], [1.802, 12.244, 0.345], [9.585, 12.566, 3.305], [8.037, 0.651, 7.853], [6.528, 9.825, 9.58], [3.797, 13.116, 8.659], [4.469, 10.359, 2.614], [4.17, 4.172, 0.011], [9.667, 5.008, 7.855], [10.606, 4.236, 11.34], [6.969, 11.171, 6.529], [0.948, 10.04, 7.273], [9.937, 11.627, 8.967], [2.752, 3.969, 6.775], [12.513, 2.072, 2.547], [8.993, 7.466, 10.839], [10.655, 9.308, 8.376], [13.043, 7.977, 12.768]], "Te": [[6.078, 8.286, 11.684], [7.695, 10.953, 13.592], [8.723, 2.788, 6.224], [4.711, 7.87, 1.934], [1.642, 8.629, 13.743], [0.193, 2.292, 0.393], [5.217, 3.954, 3.947], [8.072, 6.935, 4.374], [0.817, 7.501, 3.706], [4.342, 11.583, 0.302], [7.575, 12.138, 10.078], [10.401, 10.01, 2.897], [2.987, 0.752, 3.484], [9.939, 3.103, 2.465], [0.668, 5.083, 11.713], [3.776, 7.197, 10.49], [4.192, 10.44, 8.544], [1.697, 12.754, 11.546], [5.119, 4.417, 8.094], [11.771, 13.277, 9.625], [12.229, 9.883, 6.358], [6.55, 5.224, 0.279], [0.155, 3.101, 4.653], [2.423, 5.192, 1.64], [5.112, 1.097, 11.307], [0.51, 9.297, 9.808], [11.545, 3.255, 8.904], [8.153, 4.95, 10.45], [12.254, 13.355, 3.119], [9.138, 1.988, 12.052], [6.598, 1.11, 1.503], [2.342, 11.057, 3.884], [11.223, 6.214, 5.636], [10.714, 0.43, 13.681], [1.75, 2.207, 8.668], [11.441, 7.139, 9.643], [9.431, 12.457, 6.457], [9.491, 7.182, 13.666], [1.421, 12.638, 7.443], [1.148, 6.056, 7.588], [8.05, 8.644, 7.666], [4.544, 7.823, 6.211], [12.195, 10.658, 13.068], [11.921, 6.497, 1.138], [6.776, 11.165, 3.73], [5.642, 0.263, 6.509]]}}, "run_times": ["a learned potential's quench at 0.5 K/ps in LAMMPS, 4 melts to a run, 4 runs (400 atoms): 4,576 to 5,811 s each on 4 vCPUs (AMD EPYC, Intel Xeon).", "a learned potential's quench of 6 small cells in LAMMPS (83 atoms): 187 s on 4 vCPUs (AMD EPYC).", "r²SCAN-D3 relaxation, 6 runs (78 to 83 atoms): 119 to 436 s each on 16 vCPUs (AMD EPYC).", "r²SCAN-D3 single point, 6 runs (78 to 83 atoms): 12 to 15 s each on 16 vCPUs (AMD EPYC, Intel Xeon).", "HSE06 single point, 6 runs (78 to 83 atoms): 28 to 66 s each on 16 vCPUs (AMD EPYC, Intel Xeon)."]}